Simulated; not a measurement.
{"formula": "Sr9Ge3N2", "space_group": "P-3m1", "property": "plasma frequency and Fermi velocity", "method": {"name": "r²SCAN", "program": "The DFT code and BoltzTraP2 26.3.1", "known_error": "In our tests on 28 metals, its plasma frequencies missed the measured ones by 13% in the median and were mostly too high, most of all in the magnets Fe and FeSn, at 1.7 and 2.6 times the measured."}, "notes": ["BoltzTraP2 interpolated the bands from 181 irreducible k-points. The sums over the Fermi surface are at 300 K, without spin–orbit coupling. The plasma frequency is Drude's, unscreened. All electrons are taken to have one mean free path λ, which isn't calculated. Correlations that make electrons heavier are left out.", "These are the figures of the magnetic order that is given, and can change much with that order.", "The remaining notes are on the crystal's structure and ground state.", "r²SCAN can give a metal moments that are too large, or that the real one lacks, and can choose the wrong order."], "values": {"plasma_frequency_eV": 1.9, "rms_fermi_velocity_1e5_m_per_s": 2.97, "resistivity_times_mean_free_path_1e-16_ohm_m2": 45.1, "lowest_plasma_frequency_eV": 1.81, "highest_plasma_frequency_eV": 1.94, "resistivity_times_mean_free_path_along_best_axis_1e-16_ohm_m2": 42.9, "resistivity_times_mean_free_path_along_worst_axis_1e-16_ohm_m2": 50.4, "spin_polarisation_of_current_percent": -11}, "structure": {"cell": {"a": 7.279, "c": 8.94}, "sites": [["Sr", "3e", 0.5, 0, 0], ["Sr", "6i", 0.1729, 0.8271, 0.3246], ["Ge", "1a", 0, 0, 0], ["Ge", "2d", "1/3", "2/3", 0.6616], ["N", "2d", "1/3", "2/3", 0.1719]], "relaxed_in": "r²SCAN", "starting_structure": "a guess, made by putting other elements into a known structure and scaling its cell"}, "ground_state": {"method": "r²SCAN", "program": "dft", "energy_above_hull_meV_per_atom": 33, "magnetic_order": "ferromagnetic"}, "notes_on_the_results": {"notes": ["The plasma frequency is 1.94 eV in the ab plane and 1.81 along c, with a root mean square of 1.90.", "The resistivity times λ is 42.9 × 10⁻¹⁶ Ω m² in the ab plane and 50.4 along c, with a harmonic mean of 45.1.", "The mean plasma frequency is 1.27 eV for the majority spin and 1.41 eV for the minority spin, which add in squares. In these sums the two spins have 0.26 and 0.19 states per eV and atom, with root-mean-square velocities of 2.61 and 3.39 × 10⁵ m/s. With one relaxation time, the current's spin polarisation is 11%, in favour of the minority spin."]}, "run_times": {"this_property": ["r²SCAN single point with band energies, 5 runs (14 atoms, 288 k-points, spin-polarised): from 22 s (bands at 31 k-points) to 63 s (bands at 320 k-points) on 16 vCPUs (AMD EPYC), summing to 3.6 min.", "BoltzTraP2, band interpolation and Boltzmann transport, 3 runs (14 atoms): from 3 s (14 bands, 31 irreducible k-points) to 3 s (15 bands, 181 irreducible k-points) on 4 vCPUs (AMD EPYC), summing to 9 s.", "Together these used 58 vCPU-minutes."]}}